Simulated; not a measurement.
{"reaction": "Si(OCH3)3(CH2CH2CH3) + B(OH)(OSiH3)2 → Si(OCH3)2(CH2CH2CH3)(OB(OSiH3)2) + CH3OH", "site": "B(OH)(OSiH3)2 stands for boron's hydroxyl. The surface is silica.", "what": "Exchange. It breaks Si–O and H–O, and makes Si–O and H–O.", "about": "In area-selective deposition, unwanted growth often starts at a few sites or flaws of the surface that should stay bare. This is one first reaction at such a site, of a precursor, a fragment of one, an inhibitor, a co-reactant or a by-product. The second reactant is a small molecule that stands for one site of a surface, and its other groups only cap the bonds that would go on into the solid. It's free in the gas, so it lacks the solid's stiffness, crowding and neighbouring sites, and a cap that bends round and binds can set a value or a trend. Each molecule is taken as a monomer, though some dimerise, as many of Al's do. The entropies and rates are those of two free molecules, so they don't give a chance of sticking to a surface. The reaction was listed by rule, so the same pair may react faster in another way, and its molecules may never have been made. A complex may be held by a cap, and needn't be the lowest. Formulas show which atoms were joined at the start, and no multiple bonds.", "method": {"program": "PySCF 2.15.1, in Gaussian basis sets with density fitting. Elements beyond Kr have scalar-relativistic core potentials, and lighter ones no relativity.", "search": "The learned potential OrbMol-v2 searched each molecule's shapes, conformers and spins. It sought the path from random guesses with the bonds half made, and by drawing the free molecules together, and followed each saddle down on both sides. Isomers of one complex are taken to interconvert freely.", "structures": "The lowest few forms of each molecule and the lowest path's saddles were relaxed in ωB97X-D3(BJ), in def2-TZVP with def2-SVP on C and H. So were that path's intermediates, and the reactants' complex and the deepest one where the potential binds them by over 34 kJ/mol, in one whole spin. That functional also gave the harmonic vibrations (by finite differences), the dipoles, the Mayer bond orders and the Hirshfeld charges, whose free atoms are spherical, spin-restricted Hartree–Fock ones.", "energies": "Single points on those structures in def2-TZVPD, with no counterpoise correction. ωB97M-V is the main method, and each molecule has the spin that is lowest in it. Open shells are unrestricted, and so is a singlet saddle, pair's complex or molecule with a partly filled d shell, where ωB97X-D3(BJ) finds that lower. Those states were tested for stability only in that functional, from which the others start. The d⁰ molecules of Cr, Ru and Os were tested too, unless a doubt says otherwise, but are taken as open shells only where all four functionals prefer that by 8 kJ/mol or more, since exact exchange favours it. Other singlet molecules are restricted and untested. r²SCAN has no exact exchange, and usually puts barriers too low. Spin–orbit coupling is left out, but for the levels of free O, OH and halogen atoms, which are from separate first-order PBE0 runs in our DFT code.", "thermal_terms": "Ideal gases at 1 bar, of rigid rotors with unscaled harmonic vibrations, each in one conformer. The entropy of modes under about 100 cm⁻¹ is damped by Grimme's formula. All the methods share these terms.", "rates": "Transition-state theory from the free reactants over each saddle, with Eckart's tunnelling. That is in series with their meeting, as hard spheres 5 Å across, and with the products' parting, by detailed balance with such a meeting (or for a single product, with its falling apart at kT/h). They're forward rates, in the limit of high pressure, with any complex in a steady state. An error of 10 kJ/mol changes one eightfold at 300 °C. The shared entropies' error can be tenfold too, and isn't in the spread."}, "known_errors": ["Against measurements on small molecules, ωB97M-V missed three of our five marks. Its reaction enthalpies are off by 7 kJ/mol on average (8%) in 27 cases with no transition metal, which passed, and by 20 (24%) in 14 with one, which missed. Its 16 rates of abstraction are off threefold on average, which passed. Its 12 other rates are off twentyfold, and their changes between like cases by 106%, which missed. The worst are its only two of transition metals: Ti(NMe2)4 with NH3 is ten million times too slow, for no known reason, and Fe(CO)4 with H2, which changes spin, 20,000 times too fast. Its 20 activation energies are off by 7 kJ/mol (42%), which missed. In that order CCSD(T), which lacks that Ti case, is off by 6%, 16%, elevenfold, eightfold and 21%. Four more cases have no calculated rate. Nearly all the rates are of silanes and germanes, and none is of Mo, W, Ru, Rh or Ir, nor of an exchange between centres, a silylation, an addition to an oxo or a transfer of O.", "In 47 random cases with a rate, most of them small, a separate search from other random starts gave one over ten times higher in 1 (2%), by 300,000 times, and over ten times lower in 2.", "DFT refines only the potential's lowest saddle for a stage, unless that fails. ", "No site's model was checked against a measurement on a surface. So a small difference between two sites may be chance."], "molecules": {"Si(OCH3)3(CH2CH2CH3)": {"spin": "singlet", "reacting_bonds": ["Si–O 1.64 Å, order 1.21"], "charges_e": ["Si +0.51"], "dipole_D": 1.36, "symmetry_number": 1}, "B(OH)(OSiH3)2": {"spin": "singlet", "reacting_bonds": ["H–O 0.96 Å, order 0.91"], "dipole_D": 0.68, "symmetry_number": 1}, "Si(OCH3)2(CH2CH2CH3)(OB(OSiH3)2)": {"spin": "singlet", "reacting_bonds": ["Si–O 1.66 Å, order 1.03"], "charges_e": ["Si +0.54"], "dipole_D": 0.96, "symmetry_number": 1}, "CH3OH": {"spin": "singlet", "reacting_bonds": ["H–O 0.96 Å, order 0.98"], "dipole_D": 1.78, "symmetry_number": 1}}, "reaction_enthalpy_at_298_K_kJ_mol": {"ωB97M-V": -9.2, "PW6B95-D3(BJ)": -10.2, "PBE0-D3(BJ)": -10.4, "r²SCAN-D4": -9.7, "range": "1.2 kJ/mol, 12% of their mean size", "signs": "agree"}, "of_which_zero_point_kJ_mol": -2.4, "reaction_entropy_at_298_K_J_mol_K": -17.6, "ωB97M-V_reaction_free_energy_at_1_bar_kJ_mol": {"100 °C": -2.1, "200 °C": 0.5, "300 °C": 3.3, "400 °C": 6.1}, "paths": [{"whole_spin": "singlet", "tries": 248, "path": "The lowest found. A lower one may exist.", "stages": [{"saddle_between": "the reactants' complex and the products' complex, by descents on the potential, whose saddle is like this one", "imaginary_mode_cm-1": "290i", "enthalpy_over_the_free_reactants_at_298_K_kJ_mol": {"ωB97M-V": 79.0, "PW6B95-D3(BJ)": 82.2, "PBE0-D3(BJ)": 78.9, "r²SCAN-D4": 74.3, "range": "7.9 kJ/mol, 10% of their mean size", "signs": "agree"}, "of_which_zero_point_kJ_mol": -0.2, "entropy_at_298_K_J_mol_K": -209.0, "parting": ["Si–O 1.80 Å, order 0.78", "H–O 1.39 Å, order 0.23"], "forming": ["Si–O 2.10 Å, order 0.46", "H–O 1.06 Å, order 0.69"], "charge_on_the_first_reactants_atoms_e": 0.18, "structure_Å": "C 0.00 0.00 0.00; H -0.34 -1.04 0.10; H -0.84 0.58 -0.43; H 0.83 0.01 -0.73; C 0.43 0.57 1.35; H 1.28 -0.02 1.74; H 0.80 1.60 1.22; C -0.71 0.57 2.39; H -1.11 -0.46 2.50; H -1.54 1.20 2.02; Si -0.22 1.20 4.06; O -0.55 2.84 4.01; C -1.87 3.33 4.07; H -2.33 3.13 5.05; H -2.51 2.87 3.29; H -1.85 4.42 3.90; O 1.53 1.61 4.27; C 2.02 2.62 5.16; H 1.64 3.59 4.81; H 3.12 2.59 5.12; H 1.67 2.43 6.18; O -1.10 0.81 5.39; C -1.43 -0.48 5.85; H -1.63 -1.18 5.02; H -2.35 -0.39 6.46; H -0.63 -0.90 6.47; O 0.94 -0.53 4.35; H 1.76 0.59 4.45; B 1.05 -1.79 3.91; O 2.25 -2.49 4.00; Si 3.61 -1.90 4.70; H 3.44 -1.76 6.17; H 3.98 -0.57 4.14; H 4.71 -2.86 4.43; O -0.02 -2.47 3.35; Si 0.02 -3.99 2.70; H 0.35 -5.00 3.73; H 0.99 -4.07 1.58; H -1.35 -4.25 2.18"}], "lowest_complexes_found": [{"what": "the products' complex", "enthalpy_over_the_free_reactants_at_298_K_kJ_mol": {"ωB97M-V": -43.2, "PW6B95-D3(BJ)": -38.0, "PBE0-D3(BJ)": -41.8, "r²SCAN-D4": -43.7, "range": "5.7 kJ/mol, 14% of their mean size", "signs": "agree"}, "entropy_at_298_K_J_mol_K": -173.4, "parting": ["Si–O 3.57 Å, order 0.00", "H–O 2.65 Å, order 0.00"], "forming": ["Si–O 1.64 Å, order 1.12", "H–O 0.97 Å, order 0.94"], "other_bonds_between_the_two": ["O–B 2.65 Å, order 0.12"], "charge_on_the_first_reactants_atoms_e": 0.13}, {"what": "the reactants' complex", "enthalpy_over_the_free_reactants_at_298_K_kJ_mol": {"ωB97M-V": -35.8, "PW6B95-D3(BJ)": -33.6, "PBE0-D3(BJ)": -35.6, "r²SCAN-D4": -35.7, "range": "2.2 kJ/mol, 6% of their mean size", "signs": "agree"}, "entropy_at_298_K_J_mol_K": -183.6, "parting": ["Si–O 1.65 Å, order 1.07", "H–O 0.98 Å, order 0.89"], "forming": ["Si–O 3.59 Å, order 0.00", "H–O 1.82 Å, order 0.05"], "charge_on_the_first_reactants_atoms_e": 0.11}]}], "rates": {"°C": [100, 200, 300, 400], "log10_rate_constant_cm3_per_molecule_and_s": {"ωB97M-V": [-28.4, -26.0, -24.4, -23.2], "PW6B95-D3(BJ)": [-28.9, -26.4, -24.7, -23.5], "PBE0-D3(BJ)": [-28.4, -26.0, -24.4, -23.2], "r²SCAN-D4": [-27.8, -25.5, -24.0, -22.9], "range": [1.1, 0.9, 0.7, 0.6]}, "ωB97M-V_log10_chance_per_collision": [-18.9, -16.5, -14.9, -13.8], "ωB97M-V_limited_at_300_°C_by": "a saddle", "ωB97M-V_tunnelling_factor_at_the_highest_saddle": [1.1, 1.0, 1.0, 1.0]}, "run_times": ["search over shapes, conformers and spins, with the learned potential OrbMol-v2, 2 runs (26 to 33 atoms): 118 to 412 s each on 16 vCPUs (AMD EPYC).", "ωB97X-D3(BJ) relaxations and vibrations, and single points in four functionals, in PySCF, 2 runs (13 to 26 atoms): 347 to 1,726 s each on 8 vCPUs (AMD EPYC).", "search over shapes, conformers and spins, with the learned potential OrbMol-v2, 2 runs (6 to 13 atoms): 12 to 47 s each on 4 vCPUs (AMD EPYC).", "ωB97X-D3(BJ) relaxations and vibrations, and single points in four functionals, in PySCF (33 atoms): 3,395 s on 32 vCPUs (AMD EPYC).", "ωB97X-D3(BJ) relaxations and vibrations, and single points in four functionals, in PySCF (6 atoms): 31 s on 4 vCPUs (AMD EPYC).", "search for a reaction's path, with the learned potential OrbMol-v2, 2 runs (39 atoms): 1,294 to 2,437 s each on 16 vCPUs (Intel Xeon).", "ωB97X-D3(BJ) saddle search and vibrations, and single points in four functionals, in PySCF (39 atoms): 7,636 s on 32 vCPUs (AMD EPYC).", "ωB97X-D3(BJ) relaxation of a complex, its vibrations, and single points in four functionals, in PySCF, 2 runs (39 atoms): 7,198 to 8,999 s each on 32 vCPUs (AMD EPYC)."]}